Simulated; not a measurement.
{"formula": "La4SiO8", "space_group": "Pnma", "property": "effective masses", "method": {"name": "r²SCAN without spin–orbit coupling or phonons, as the bare bands' conductivity masses, averaged over each edge's carriers at 300 K", "program": "The DFT code and BoltzTraP2 26.3.1"}, "notes": ["A carrier's mass is the harmonic mean over directions.", "The distance to the next band is the least at one k-point, among the states within 0.1 eV of the edge.", "Values are capped at 50 mₑ. A heavier mass is only rough, and the interpolation's noise can make it far too light.", "Coordinates of k are in the reciprocal axes of the conventional cell.", "The remaining notes are on the crystal's structure and ground state.", "The gap in r²SCAN is typically 20 to 30% too narrow, by our tests."], "caution": "Some of these results are doubtful; see the notes after them.", "structure": {"cell": {"a": 18.127, "b": 7.642, "c": 5.795}, "sites": [["La", "4c", 0.0095, 0.25, 0.0124], ["La", "4c", 0.2185, 0.25, 0.0275], ["La", "8d", 0.1053, 0.0085, 0.514], ["Si", "4c", 0.3082, 0.25, 0.4927], ["O", "4c", 0.1166, 0.25, 0.2592], ["O", "4c", 0.1246, 0.25, 0.7688], ["O", "4c", 0.3386, 0.25, 0.7605], ["O", "4c", 0.3764, 0.25, 0.3014], ["O", "8d", 0.0043, 0.5148, 0.26], ["O", "8d", 0.2409, 0.5747, 0.9328]], "relaxed_in": "r²SCAN", "starting_structure": "a guess, made by putting other elements into another crystal's structure, and relaxing or resizing it with learned potentials"}, "values": {"electron_mass_mₑ": 5.3, "electron_masses_by_direction_mₑ": {"along c": 2.7, "along b": 7.2, "along a": 20}, "electron_density_of_states_mass_mₑ": 7.8, "effective_density_of_conduction_states_at_300_K_per_cm3": 5.5e+20, "conduction_bottom_at": "Γ", "distance_to_the_next_conduction_band_eV": 0.0, "hole_mass_mₑ": 2.9, "hole_masses_by_direction_mₑ": {"along c": 1.3, "along b": 4.2, "along a": "over 50"}, "hole_density_of_states_mass_mₑ": 7.0, "effective_density_of_valence_states_at_300_K_per_cm3": 4.6e+20, "valence_top_at": "near k = (0, 0.33, 0)", "distance_to_the_next_valence_band_eV": 0.0}, "ground_state": {"method": "r²SCAN", "program": "dft", "energy_above_hull_meV_per_atom": 0, "magnetic_order": "none"}, "notes_on_the_results": {"notes": ["Holes, whose edge lies at a point near k = (0, 0.33, 0): 1.31 mₑ along c, 4.17 along b and 81 along a, with a harmonic mean of 2.95. Their density-of-states mass, with all bands and valleys, is 6.97 mₑ. Two bands meet at the edge.", "HSE06 puts the conduction bottom near k = (0, 0.33, 0), so the electrons' masses may differ from these."], "on_the_method": {"known_error": "We have no test on bands as narrow as its electrons', whose masses depend strongly on the functional, and whose real carriers often hop as small polarons, while in our tests the holes' masses of nine semiconductors were 13% off HSE06's."}}, "run_times": {"this_property": ["r²SCAN single point with band energies, 6 runs (52 atoms, 12 k-points): from 22 s (bands at 18 k-points) to 4.3 min (bands at 320 k-points) on 16 vCPUs (AMD EPYC), summing to 14 min.", "r²SCAN single point with band energies (52 atoms, 12 k-points, bands at 1 k-point): 32 s on 4 vCPUs (AMD EPYC).", "BoltzTraP2, band interpolation and Boltzmann transport (52 atoms, 20 bands, 380 irreducible k-points): 14 s on 4 vCPUs (AMD EPYC).", "Together these used 3.8 vCPU-hours."]}}